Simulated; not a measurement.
{"title": "Electromigration barriers: the Al vacancy in NiAl", "crystal": {"formula": "NiAl", "structure": "CsCl type", "space group": "Pm-3m (221)", "r²SCAN conventional cell's edges in Å, and its angles": [2.864, 2.864, 2.864, 90.0, 90.0, 90.0]}, "method": "Plane-wave PAW DFT in our DFT code, in a periodic cell of 108 sites, at the perfect crystal's lattice at 0 K, with no spin–orbit coupling or zero-point energy. The learned potential PET-MAD proposed the starting structures, and gives none of the values. Structures and vibrations are r²SCAN's, without spin, with 0.25 eV of Gaussian smearing and k-points about 0.26 Å⁻¹ apart. Energies are single points on an interpolated mesh that is three times as fine, extrapolated from 0.15 eV of smearing to none, each with a search for lower electronic and magnetic states at 0.37 Å⁻¹. PBEsol and RPBE take those structures, scaled to their own volumes of the crystal. The smooth cutoff's middle is 480 eV in r²SCAN and 360 eV in the others. Each energy is corrected to zero pressure, by r²SCAN's stress and bulk modulus. The vibrations of form 2 and the saddle of hop 3 were run separately, in 15 minutes on an H100, and aren't among its listed runs.", "lab_check": "This method missed its lab check. The main method differed from the measured values of 12 energies of vacancies' formation and migration by 12% on average; 5 elements' activation energies of self-diffusion by 3% on average; 5 elements' diffusion coefficients at high temperatures by a factor of 6.9 on average (all too low); 7 tracers' activation energies in compounds by 27% on average (5 too high); and 4 tracers' diffusion coefficients in compounds by a factor of 110 on average (all too low). Those are in Al, Co, Cu, Mo, MoSi2, Ni2Si, Ni3Al, NiAl, TiAl and W, and we found no firm value for Ru, Rh or Ir. Only the compounds' tracers were outside our limits. Compounds were taken as exactly stoichiometric, though a slight excess of one element can move their energies by more than these misses.", "our_tests": "In r²SCAN, in five or six crystals of high symmetry, cells of over twice the size moved 24 single defects' formation energies by 2% on average (0.13 eV at most), and 10 vacancies' barriers by 2% (0.08 eV). One of those cells' 9 searches for an interstitial missed its lowest form, by 0.2 eV. Denser k-points moved such energies by under 1% on average, and prefactors by up to threefold. A second search, on another potential, repeated 20 of 20 defects' barriers, and VASP's single points differed on 13 by under 1% on average (0.04 eV at most). A search can still miss a lower form or route. ", "about": "As this defect travels it carries 1 Al atom the other way. A migration barrier is the highest saddle of the lowest route found on which the defect advances without end, over the lowest form that has the same atoms, which needn't lie on that route. How much it carries depends on its number too, so the activation energy adds its formation energy, with atoms taken from or given to the bulk. That is an effective energy at 300 °C, with the chemical potentials that the bulk's single defects set at the exact composition. Rates are from classical harmonic transition-state theory, with the forms in equilibrium with each other, and are poor for barriers under about 0.15 eV. All methods use r²SCAN's vibrations of all the free atoms, in which any mode under 1.0 THz counts as that, but for a saddle's unstable one. Diffusion is that of a walk on the listed hops. A hop with no prefactor of its own takes that of r²SCAN's limiting one, and a form with no vibrations of its own takes the entropy of r²SCAN's lowest. The walk's count of parallel paths can be threefold off. The temperatures stand for a working chip, an accelerated test and the hottest step in making its wiring, at zero pressure. The current's force isn't calculated here. Lengths are in Å, volumes in Å³, charges in e and moments in μB. Bader charges are rough, and are left out where the program found their basins unstable. In r²SCAN the Al vacancy rests at 0 K as Ni vacancy and Ni on Al's site, which is 0.49 eV lower, and its barrier counts from there.", "search": {"about": "The potential tried hops of near atoms of either element into an empty site, and of two in a chain where one alone fell back. The defect had to stay within about 5 Å across, with at most three further misplaced atoms or empty sites. It sought no saddle over 7 eV. r²SCAN screened the likely hops by single points, and refined the lowest routes by climbing-image elastic bands.", "on the potential": {"forms": 6, "elastic bands": 18}, "in r²SCAN": {"single points": 7, "relaxations": 4, "elastic bands": 3}}, "effective formation energy of its lowest form, eV": {"r²SCAN": 1.3, "PBEsol": 1.26, "RPBE": 1.14, "spread": "0.16 eV, or 13% of their mean size"}, "binding energy of form 1 against its parts far apart (Ni vacancy and Ni on Al's site), in eV, positive if bound": {"r²SCAN": 0.06, "PBEsol": 0.07, "RPBE": 0.08}, "supercell": [[8.5913, 8.5913, 0.0], [8.5913, 0.0, 8.5913], [8.5913, 0.0, -8.5913]], "perfect crystal, in r²SCAN": {"Al": {"mean Bader charge": 1.94, "mean Bader volume": 5.5}, "Ni": {"mean Bader charge": -1.94, "mean Bader volume": 18.0}}, "forms, with energies over each method's lowest": [{"form": 1, "energy, eV": {"r²SCAN": 0.0, "PBEsol": 0.0, "RPBE": 0.0}, "in r²SCAN": {"parts": [{"part": "Ni vacancy", "neighbours": {"Al": "3 at 2.33, 1 at 2.41, 3 at 2.45", "Ni": "1 at 2.38, 3 at 2.89, 3 at 2.93"}, "neighbours in the perfect cell": {"Al": "8 at 2.48", "Ni": "6 at 2.86"}, "neighbours' mean Bader charges": {"Al": 1.83, "Ni": -1.85}}, {"part": "Ni on Al's site", "neighbours": {"Ni": "6 at 2.51, 1 at 2.56", "Al": "3 at 2.66, 3 at 2.88"}, "Bader charge": -0.34, "Bader volume": 13.3}], "the parts' distances from each other, from an antisite's lattice site": [2.48], "structure": {"elements, in order": "Al53Ni54", "positions": [[4.3008, 1.4397, -1.4384], [4.2485, 1.4308, 1.4307], [12.8886, 1.4279, -4.2939], [12.8887, 4.2974, -7.1634], [7.1529, 1.4398, -4.2904], [7.161, 1.4314, -1.4303], [7.1597, 1.4296, 1.4296], [7.1571, 1.4382, 4.295], [15.769, 1.4105, -1.4134], [7.1576, 4.2946, -1.4337], [7.1571, 4.2949, 1.4382], [15.7594, 4.2918, -4.2994], [15.7692, 7.1777, -7.1806], [10.0221, 1.4308, -4.3427], [10.0209, 1.4296, -1.4315], [10.0204, 1.4291, 1.4291], [10.0276, 1.4363, 4.3], [9.9688, 1.3775, 7.3055], [10.0191, 4.2974, -4.2939], [10.0296, 4.295, -1.4342], [10.0276, 4.2999, 1.4363], [10.0209, 4.2956, 4.2956], [18.6223, 4.3009, -1.4385], [10.0019, 7.1779, -1.4135], [9.9687, 7.3055, 1.3776], [18.6223, 7.1529, -4.2905], [12.8863, 1.4382, -1.4341], [12.8913, 1.4363, 1.4363], [12.887, 1.4296, 4.2956], [12.8752, 4.2839, -4.3074], [12.8832, 4.2919, -1.4232], [12.887, 4.2957, 1.4295], [12.883, 4.2917, 4.2916], [12.8834, 4.2921, 7.1672], [12.8832, 7.1681, -4.2994], [12.8885, 7.1528, -1.4385], [12.8922, 7.1529, 1.4397], [12.8833, 7.1673, 4.292], [21.4771, 7.1575, -1.4338], [15.8967, 1.3775, 1.3775], [15.7441, 4.2972, -1.4385], [15.7442, 4.3009, 1.4397], [15.7586, 4.2921, 4.2921], [15.7441, 7.1528, -4.2942], [15.7513, 7.16, -1.4313], [15.7523, 7.161, 1.4314], [15.7489, 7.1576, 4.2946], [15.789, 7.1976, 7.1975], [18.6134, 4.2486, 1.4307], [18.6139, 7.161, -1.4303], [18.6122, 7.1597, 1.4296], [18.6208, 7.1571, 4.295], [21.4775, 7.1571, 1.4383], [1.3719, 1.3718, 1.3718], [2.8372, 0.014, -2.8361], [2.9336, -0.0193, -0.0192], [2.86, 0.0014, 2.8598], [2.8599, 2.8601, 0.0013], [5.7554, 0.0139, -5.7542], [5.7245, -0.0026, -2.8669], [5.7134, 0.0032, 0.0032], [5.7232, 0.0073, 2.8624], [5.7462, -0.0049, 5.7461], [5.7286, 2.8679, -2.8627], [5.7232, 2.8624, 0.0072], [5.7232, 2.854, 2.8541], [5.7462, 5.7463, -0.0048], [8.5719, -0.019, -5.6577], [8.5945, 0.0032, -2.8778], [8.5869, -0.0044, -0.0043], [8.5903, -0.001, 2.8819], [8.6, 0.0088, 5.702], [8.5928, 2.8598, -5.7314], [8.5986, 2.8625, -2.8681], [8.5903, 2.8821, -0.0011], [8.595, 2.8665, 2.8665], [8.6052, 2.8371, 5.7553], [8.5866, 5.7462, -2.845], [8.6, 5.702, 0.0086], [8.6053, 5.7551, 2.8371], [11.4537, 0.0072, -2.8681], [11.4734, -0.001, -0.0011], [11.4578, 0.0038, 2.8666], [11.4383, 2.8472, -5.7442], [11.4453, 2.8541, -2.8681], [11.4579, 2.8666, 0.0038], [11.4531, 2.8617, 2.8617], [11.4386, 2.8473, 5.7447], [11.4454, 5.7232, -5.7372], [11.4565, 5.7246, -2.8667], [11.4284, 5.7554, 0.014], [11.4385, 5.7447, 2.8472], [11.4593, 5.7286, 5.7285], [14.2933, 0.0084, 0.0088], [14.3159, 2.8652, -2.8667], [14.3466, 2.8372, 0.014], [14.3361, 2.8473, 2.8472], [14.3159, 5.7246, -5.726], [14.315, 5.7237, -2.8676], [14.3158, 5.7245, -0.0026], [14.3199, 5.7286, 2.868], [14.3219, 5.7306, 5.7305], [17.1633, 2.9335, -0.0193], [17.18, 5.7244, -2.8669], [17.1858, 5.7135, 0.0031], [17.1898, 5.7232, 2.8624], [20.0451, 5.7232, 0.0071]]}}}, {"form": 2, "energy, eV": {"r²SCAN": 0.09, "PBEsol": 0.1, "RPBE": 0.11}, "in r²SCAN": {"parts": ["Ni vacancy", "Ni on Al's site"], "the parts' distances from each other, from an antisite's lattice site": [4.75], "its vibrations' entropy over form 1's, with thermal expansion, in k": 0.0, "its share of these defects at 300 °C": 0.33}}, {"form": 3, "energy, eV": {"r²SCAN": 0.49, "PBEsol": 0.59, "RPBE": 0.4}, "in r²SCAN": {"parts": ["Al vacancy"]}}, {"form": 4, "energy, eV": {"r²SCAN": 1.91, "PBEsol": 1.85, "RPBE": 1.71}, "in r²SCAN": {"parts": ["Ni vacancy", "Al on Ni's site", "Ni on Al's site", "Ni on Al's site"], "the parts' distances from each other, from an antisite's lattice site": [4.05, 2.48, 2.48, 2.48, 2.48, 2.86]}}], "hops, with energies likewise": [{"hop": 1, "from form": 1, "to form": 3, "moves": ["Ni goes 2.35 Å along about ⟨111⟩, from Al's site to Ni's site"], "saddle, eV": {"r²SCAN": 1.03, "PBEsol": 1.03, "RPBE": 0.85}}, {"hop": 2, "from form": 3, "to form": 3, "moves": ["Al goes 2.81 Å along about ⟨100⟩, from Al's site to Al's site"], "saddle, eV": {"r²SCAN": 2.06, "PBEsol": 1.97, "RPBE": 1.71}, "r²SCAN Vineyard prefactor from form 1, THz": 9.5}, {"hop": 3, "from form": 1, "to form": 4, "moves": ["Ni goes 2.36 Å along about ⟨111⟩, from Ni's site to Al's site", "Al goes 2.01 Å along about ⟨-111⟩, from Al's site to Ni's site"], "saddle, eV": {"r²SCAN": 2.2, "PBEsol": 2.08, "RPBE": 1.9}, "r²SCAN Vineyard prefactor from form 1, THz": 3.5}], "directions": {"in any direction": {"the hops in one period of r²SCAN's route, each in some orientation and sense": [2], "limiting hop": {"r²SCAN": 2, "PBEsol": 2, "RPBE": 2}, "migration barrier, eV": {"r²SCAN": 2.06, "PBEsol": 1.97, "RPBE": 1.71, "spread": "0.36 eV, or 19% of their mean size"}, "form 1 isn't on this route, whose barrier from its own lowest form is, in eV": {"r²SCAN": 1.57, "PBEsol": 1.38, "RPBE": 1.3}, "activation energy, with its formation, eV": {"r²SCAN": 3.37, "PBEsol": 3.23, "RPBE": 2.85, "spread": "0.52 eV, or 16% of their mean size"}, "r²SCAN migration volume": 6.3, "rates": {"r²SCAN unstable mode, i THz": 5.0, "r²SCAN Vineyard prefactor from form 1, in the fixed cell, THz": 9.5, "prefactor with thermal expansion, as used, THz": 210.0, "log10 of the passages over one such saddle each way, per second, over the number of defects in the lowest form": {"100 °C": {"r²SCAN": -13.5, "PBEsol": -12.2, "RPBE": -8.7, "spread": 4.8}, "300 °C": {"r²SCAN": -3.8, "PBEsol": -3.0, "RPBE": -0.7, "spread": 3.1}, "400 °C": {"r²SCAN": -1.1, "PBEsol": -0.4, "RPBE": 1.6, "spread": 2.7}}}, "log10 of the defect's own diffusion coefficient at 300 °C, in cm²/s": {"r²SCAN": -20.0, "PBEsol": -19.1, "RPBE": -16.8}, "limiting saddle, in r²SCAN": {"moving atoms": [{"element": "Al", "off the straight line": 0.0, "neighbours": {"Ni": "4 at 2.28"}, "Bader charge": 1.86, "Bader volume": 7.5}], "structure": {"elements, in order": "Al53Ni54", "positions": [[4.2691, 1.4319, -1.4001], [2.8638, 1.4317, 1.4297], [12.8611, 1.4319, -4.3263], [12.8606, 4.2641, -7.1592], [7.1791, 1.4319, -4.3152], [7.1395, 1.4319, -1.412], [7.1049, 1.4318, 1.4318], [7.1398, 1.4319, 4.2761], [15.7706, 1.4319, -1.412], [7.1516, 4.2781, -1.4141], [7.1397, 4.2759, 1.432], [15.743, 4.2779, -4.3133], [15.7706, 7.1792, -7.1593], [10.0491, 1.4319, -4.3263], [10.0246, 1.4319, -1.4311], [10.0309, 1.4319, 1.4319], [10.0248, 1.4319, 4.2952], [10.0498, 1.4319, 7.1912], [9.9759, 4.332, -4.259], [10.0069, 4.2932, -1.4294], [10.0248, 4.2951, 1.432], [10.007, 4.2934, 4.2932], [18.5666, 4.3327, -1.4689], [9.9754, 7.1222, -1.4689], [10.0496, 7.1911, 1.4321], [18.5671, 7.123, -4.259], [12.8856, 1.4319, -1.4311], [12.8792, 1.4319, 1.4319], [12.8854, 1.4319, 4.2952], [12.9343, 4.332, -4.2591], [12.9033, 4.2932, -1.4294], [12.8854, 4.2951, 1.432], [12.9032, 4.2934, 4.2932], [12.9348, 4.3327, 7.1225], [12.9032, 7.1617, -4.2981], [12.9348, 7.1223, -1.4689], [12.8606, 7.1911, 1.4321], [12.9343, 7.123, 4.3322], [21.4946, 7.1618, -1.4295], [15.8053, 1.4319, 1.4318], [15.7585, 4.2781, -1.4142], [15.7705, 4.2759, 1.432], [15.7584, 4.2779, 4.278], [15.7584, 7.1771, -4.3133], [15.7429, 7.1769, -1.4142], [15.7309, 7.1792, 1.432], [15.743, 7.1771, 4.278], [15.7585, 7.1769, 7.177], [18.6408, 4.2641, 1.4321], [18.5981, 7.1618, -1.4295], [18.616, 7.16, 1.432], [18.5983, 7.1616, 4.2932], [21.4767, 7.1599, 1.432], [0.0395, 0.0079, 0.0079], [2.8638, -0.0192, -2.8794], [2.8638, -0.1823, -0.1816], [2.8639, -0.1792, 3.045], [2.8638, 3.0461, -0.1813], [5.7318, 0.0104, -5.7377], [5.7349, 0.0185, -2.8719], [5.688, 0.008, 0.008], [5.6882, 0.0082, 2.8559], [5.7353, 0.0185, 5.736], [5.7349, 2.8452, -2.872], [5.688, 2.8558, 0.0081], [5.6882, 2.8555, 2.8557], [5.7351, 5.7358, 0.0188], [8.6306, 0.0082, -5.7353], [8.5836, 0.0185, -2.8553], [8.587, 0.0101, 0.0102], [8.5871, 0.0104, 2.8536], [8.584, 0.0185, 5.7194], [8.6306, 2.8556, -5.7355], [8.5836, 2.8453, -2.8551], [8.5869, 2.8536, 0.0104], [8.5871, 2.8534, 2.8535], [8.5839, 2.8452, 5.7192], [8.5483, 5.7272, -2.8641], [8.5839, 5.7193, 0.0187], [8.5839, 5.7192, 2.8453], [11.4551, -0.0191, -2.8477], [11.4551, -0.0159, -0.0157], [11.4551, -0.0157, 2.8796], [11.455, 3.0431, -5.5466], [11.4551, 2.8829, -2.8479], [11.4551, 2.8797, -0.0157], [11.4551, 2.8794, 2.8796], [11.4551, 2.8831, 5.7121], [11.4551, 5.7428, -5.7084], [11.4551, 5.7273, -2.8638], [11.4551, 5.7117, -0.0189], [11.4551, 5.7124, 2.8828], [11.4551, 5.7276, 5.7274], [14.3232, 0.0101, 0.0103], [14.3265, 2.8453, -2.8552], [14.3232, 2.8536, 0.0104], [14.3231, 2.8534, 2.8535], [14.3262, 5.7358, -5.746], [14.3619, 5.7272, -2.8641], [14.3263, 5.7193, 0.0187], [14.3263, 5.7192, 2.8453], [14.3619, 5.7278, 5.7273], [17.2222, 2.8559, 0.0081], [17.1396, 5.7278, -2.864], [17.1751, 5.7358, 0.0188], [17.1753, 5.7358, 2.8453], [20.0464, 5.7434, -0.0191]]}}}}, "for reference, copper's vacancy, calculated alike": {"migration barrier, eV": {"r²SCAN": 0.81, "PBEsol": 0.82, "RPBE": 0.69}, "activation energy, with its formation, eV": {"r²SCAN": 1.96, "PBEsol": 2.07, "RPBE": 1.68}}, "run_times": ["r²SCAN relaxation of the crystal, and its stresses in each functional, in our DFT code (2 atoms): 17 s on 16 vCPUs (AMD EPYC).", "r²SCAN relaxation in our DFT code, 3 runs (107 to 108 atoms): 10 to 45 s each on 16 vCPUs (AMD EPYC).", "r²SCAN single point, with a search for lower electronic states, in our DFT code, 8 runs (107 to 108 atoms): 20 to 25 s each on one H200.", "PBEsol single point, with a search for lower electronic states, in our DFT code, 8 runs (107 to 108 atoms): 12 to 19 s each on one H200.", "RPBE single point, with a search for lower electronic states, in our DFT code, 8 runs (107 to 108 atoms): 13 to 19 s each on one H200.", "r²SCAN vibrations in our DFT code, 4 runs (107 to 108 atoms): 14 to 132 s each on one H200.", "search for forms and paths on a learned potential (107 atoms): 249 s on 16 vCPUs (Intel Xeon).", "r²SCAN single points on proposed structures in our DFT code, 2 runs (107 atoms): 12 to 16 s each on one H200.", "r²SCAN relaxation in our DFT code, 2 runs (107 atoms): 12 s each on one H200.", "r²SCAN climbing-image elastic band in our DFT code, 3 runs (107 atoms): 17 to 25 s each on one H200."]}